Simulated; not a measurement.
{"film": "amorphous In–Zn oxide (In:Zn = 1:2)", "defect": "an added N₂ molecule", "series": "N₂ molecules in amorphous In–Zn oxide (In:Zn = 1:2), from site to site", "method": "Plane-wave PAW DFT in our DFT code, at the one k-point (¼, ¼, ¼) and at the film's own fixed lattice. r²SCAN found the structures, with the middle of a smooth cutoff at 330 eV in the searches and then at 540 eV. HSE06, DD-PBE0 and HISS are single points at those structures, at 510 eV. DD-PBE0 has 1/ε∞ = 0.249 of exact exchange, by the film's calculated ε∞, and HISS is a double range-separated hybrid. An even number of electrons was relaxed without spin, and then tested for a lower magnetic state in r²SCAN, but not in the hybrids. \"HSE06, relaxed\" is no single point, but has each structure converged again in HSE06. At each charge DFT relaxed starting structures about the site. Where a first round of those gave a form of the wanted sort, with an even number of electrons, a learned potential proposed more. The lowest form of that sort was taken, which needn't be the lowest in the cell. Where hops were searched, it then settled, step by step, into any lower minimum that it reaches with its charge kept, either over less than 0.2 eV or, if that minimum is no hop away, by a way no higher than its lowest hop. The film wasn't annealed about it. Only whole, neutral N₂ was searched. The first starts lay within about 3.5 Å of the chosen O, and were followed wherever they relaxed to. No dispersion correction was added, which would lower a molecule's energy in the film. Its turning and rattling are treated as harmonic vibrations, which is crude in a wide void. A hop moves the defect by over 1.5 Å, or changes which anions are bonded to each other. It keeps its charge all the way, and in r²SCAN has a barrier back of at least 0.15 eV. Ways on which the charge leaves for a band weren't aimed at, and don't count. A hop may only cross the void that it's in, and leaving that can take several times as much, so the lowest doesn't show how mobile it is. It starts beside its cell's widest void, so the barriers to leaving that are probably higher than those between narrower places. A hop's barrier is r²SCAN's highest saddle over the start, with no zero-point energy or correction for images. Where it has several, those within 0.1 eV of that one were tested too, and some lower ones, as where its prefactor is large. Its rate adds the waiting time over any of them that lengthens the wait by a quarter or more in some method. An untested one may still be the slowest. A rate is along that one way, and counts no time in any minimum but the start. A hop's end may fall further. A single hop may be undone, so these aren't the activation energies of diffusion. Climbing-image nudged elastic bands (NEBs) ran towards the likeliest neighbouring minima. A saddle was sought at each hump, and any that converged was relaxed down both sides, until saddles, or NEBs with no hump, joined the two ends, or a few rounds had run. The lowest hops found are given, with each sort of end in turn. Rates are from harmonic transition-state theory with quantum modes and no thermal expansion, times Skodje and Truhlar's tunnelling factor for a parabolic barrier. A prefactor is one saddle's rate divided by exp(−barrier/kT), so it includes the zero-point energy, which the barrier leaves out. Every method's rate has r²SCAN's prefactor, in which any other mode within 15 cm⁻¹ of zero counts as 15. The modes are the whole cell's, at the lower cutoff. Structures and charges are r²SCAN's. A way that was still unjoined after a few rounds of NEBs was dropped, unless those put it under every joined hop, in which case more were run. In, Ga and Zn count as bonded to O, F or N within 2.65, 2.35 and 2.5 Å, and to Cl within 0.35 more. Two anions are bonded within 2.1 Å, or 2.3 with Cl. A metal's count of O leaves out an added O₂. Its bond to O is broken or made if it passes that length by 0.15 Å on both sides.", "film's_making": "The film is modelled by 7 cubic, periodic and stoichiometric cells of 156 atoms, with no surface and no hydrogen of their own. A learned potential cooled each from a melt, at 10 K/ps from 1,900 to 700 K, at no pressure. 1 more of this film's cells was dropped for beginning to crystallise. r²SCAN relaxed the cells to zero pressure, though a cube keeps a shear stress of about 1 GPa, and aged them: it put a vacancy (neutral, and +2) or a proton at each O, or a hydride beside each metal atom, relaxed, undid that and relaxed again, and kept any form that was over 0.04 eV lower with no O–O or metal–metal bond. A wider search can still find lower ones. A sputtered or ALD film isn't made so, and its structure may differ.", "known_errors": "At 14 sites of seven such defects in two compositions, r²SCAN's search was repeated with about twice the starts and paths. Two, of F and Cl in an O's place, found lower starts and hadn't ended. Of the others' 14 lowest barriers, eight stayed within 0.05 eV, and six fell, by 3 to 23%, so a lower hop is often missed. Converged again in cells four times as large, in r²SCAN at the lower cutoff, 13 barriers moved by 0.06 eV (root mean square; 4% of their mean), and one of them by about 20%. Another, which moves 26 atoms, didn't converge there. At the same structures, 94 r²SCAN barriers, none of them O₂'s, differed in VASP by 0.05 eV (root mean square; 4% of their mean), and the oxide ion's by 9%. Against the RPA at the same structures, 131 barriers of F, Cl, N₂ and the oxide ion differed by 8% in r²SCAN, 4% in HSE06, 5% in DD-PBE0 and 14% in HISS (root mean squares, over their mean of 1.3 eV). These defects' prefactors weren't tested, and nor was the harmonic approximation.", "lab_check": "We know of no measured barrier or rate that is surely this defect's, so these values are unchecked.", "cell": {"atoms": "In24 Zn48 O84", "side_Å": 12.48, "film's_density_g/cm³": 6.17}, "site": "cell 4, site 121, an O that was chosen beside its cell's widest void", "charges": [{"charge": "0", "start": {"it_is": "an N₂ molecule", "bonds": ["N–N at 1.096 Å"], "its_anions": [{"atom": "N", "its_metals_(and_how_many_O_each_has)": "none", "Bader_charge_e": -0.06}, {"atom": "N", "its_metals_(and_how_many_O_each_has)": "none", "Bader_charge_e": -0.04}]}, "search": "12 relaxations at neighbouring places, 23 NEBs and 17 saddles, some of which may be the same", "hops": [{"hop": "N₂ moves to another place", "its_move_Å": 4.17, "saddles_on_the_way": 1, "film's_change": {"furthest_move": "N by 4.43 Å", "move_over_0.5_Å": "2 N, 2 O, 1 In and 1 Zn", "bonds_broken": "1 In–O and 1 Zn–O", "bonds_made": "1 In–O"}, "saddle": {"its_unstable_mode_moves_most": "N", "bonds": ["N–N at 1.105 Å"], "its_anions": [{"atom": "N", "its_metals_(and_how_many_O_each_has)": "Zn at 2.47 Å (4 O), Zn at 2.48 Å (4 O)", "Bader_charge_e": -0.07}, {"atom": "N", "its_metals_(and_how_many_O_each_has)": "Zn at 2.30 Å (4 O), In at 2.65 Å (5 O)", "Bader_charge_e": -0.11}], "atoms_within_3.5_Å_of_the_moving_N_xyz": "N 0.00 0.00 0.00; N 1.09 0.20 0.05; O -0.65 2.27 -0.28; O 0.85 -2.27 0.42; Zn -0.34 1.68 1.78; Zn 1.32 -1.55 -1.42; O -1.56 0.24 2.08; In -0.73 -1.80 1.87; O 1.31 0.33 -2.33; O 1.54 1.52 1.98; In 1.09 2.35 -1.49; O -0.28 -2.28 -2.28; Zn -1.55 -2.88 -0.86", "imaginary_wavenumber_cm⁻¹": 123}, "end": {"it_is": "an N₂ molecule", "bonds": ["N–N at 1.106 Å"], "its_anions": [{"atom": "N", "its_metals_(and_how_many_O_each_has)": "Zn at 2.41 Å (4 O), In at 2.65 Å (5 O)", "Bader_charge_e": -0.09}, {"atom": "N", "its_metals_(and_how_many_O_each_has)": "none", "Bader_charge_e": -0.13}]}, "end_over_the_start_eV": {"r²SCAN": 1.49, "HSE06": 1.59, "DD-PBE0": 1.59, "HISS": 1.64, "HSE06, relaxed": 1.59}, "barrier_eV": {"r²SCAN": 2.41, "HSE06": 2.46, "DD-PBE0": 2.46, "HISS": 2.53, "HSE06, relaxed": 2.46}, "barrier's_range_across_methods": {"eV": 0.11, "percent_of_their_mean": 5}, "zero-point_change_eV": 0.03, "rates": {"100 °C": {"prefactor_THz": 0.46, "log10_of_the_rate_per_second": {"r²SCAN": -20.9, "HSE06": -21.5, "DD-PBE0": -21.6, "HISS": -22.5, "HSE06, relaxed": -21.6}, "range_in_decades": 1.5}, "250 °C": {"prefactor_THz": 0.51, "log10_of_the_rate_per_second": {"r²SCAN": -11.5, "HSE06": -12.0, "DD-PBE0": -12.0, "HISS": -12.6, "HSE06, relaxed": -12.0}, "range_in_decades": 1.1}, "400 °C": {"prefactor_THz": 0.53, "log10_of_the_rate_per_second": {"r²SCAN": -6.3, "HSE06": -6.7, "DD-PBE0": -6.7, "HISS": -7.2, "HSE06, relaxed": -6.7}, "range_in_decades": 0.8}}}], "barriers_of_the_other_hops_that_were_found,_in_r²SCAN_at_the_lower_cutoff_eV": [2.43, 2.86]}], "note_on_the_runs": "A run of rough relaxations has up to four, with the time of all and the steps of the longest.", "run_times": ["rough r²SCAN relaxations of a search, in our DFT code, 3 runs (158 atoms): 577 to 1,023 s each on 4 vCPUs (AMD EPYC, Intel Xeon).", "rough r²SCAN bands, with their saddles and descents, in our DFT code, 23 runs (158 atoms): 269 to 2,956 s each on 4 vCPUs (AMD EPYC, AMD EPYC 9755, Intel Xeon).", "r²SCAN saddle search and single point, in our DFT code (158 atoms): 266 s on 8 vCPUs (AMD EPYC 9755).", "single points in HSE06, DD-PBE0, HISS, with the search for lower states, in our DFT code, 2 runs (158 atoms): 38 to 85 s each on one H100.", "HSE06 saddle search and single point, in our DFT code (158 atoms): 27 s on one H100.", "r²SCAN relaxation and single point, in our DFT code (158 atoms): 222 s on 8 vCPUs (AMD EPYC 9755).", "HSE06 relaxation and single point, in our DFT code (158 atoms): 38 s on one H100.", "the whole cell's rough r²SCAN force constants, by finite differences, in our DFT code, 2 runs (158 atoms): 170 to 186 s each on one H100."]}